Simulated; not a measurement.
{"formula": "BiCdO2At", "space_group": "P2_1/m", "property": "band gap", "method": {"name": "HSE06, without phonons or spin–orbit coupling, but for the values that name the coupling", "program": "dft", "known_error": "In our tests on 56 compounds of Tl, Pb or Bi, HSE06 without spin–orbit coupling missed the measured gap by 0.5 eV on average, and was usually too wide."}, "notes": ["The change that spin–orbit coupling makes to the gap is from HSE06 made self-consistent with it.", "In our tests on 16 gaps under 4 eV, HSE06 with the coupling was 0.2 eV narrower than measured on average, and it can be 1 eV narrower in an ionic crystal.", "Coordinates of k are in the reciprocal axes of the conventional cell.", "The remaining notes are on the crystal's structure and ground state.", "Nearly all the compounds of At from which the hull is built are copies of like elements' compounds, so a missing competing phase is likelier than usual.", "Spin–orbit coupling, left out unless a result names it, is strong in At. In our r²SCAN tests it raised four astatides' formation energies by 0.2 eV per At atom, lowered KAtF₄'s by as much, and narrowed the astatides' gaps by up to 0.9 eV."], "structure": {"cell": {"a": 7, "b": 4.24, "c": 7.7, "beta": 98.14}, "sites": [["Bi", "2e", 0.1625, 0.25, 0.3979], ["Cd", "2e", 0.1278, 0.25, 0.893], ["O", "2e", -0.0083, 0.25, 0.1428], ["O", "2e", 0.9618, 0.25, 0.5978], ["At", "2e", 0.5131, 0.25, 0.7822]], "relaxed_in": "r²SCAN+rVV10", "starting_structure": "a guess, made by putting other elements into another crystal's structure, with its cell estimated from like compounds, by learned potentials and a fit to DFT's volumes"}, "values": {"band_gap_eV": 2.46, "gap_type": "indirect", "valence_top_at": "Γ", "conduction_bottom_at": "zone-boundary point k = (0, 0, 0.5)", "least_direct_gap_eV": 2.66, "least_direct_gap_at": "zone-boundary point k = (0, 0, 0.5)", "band_gap_with_spin_orbit_eV": 1.56, "least_direct_gap_with_spin_orbit_eV": 1.84}, "ground_state": {"method": "r²SCAN+rVV10", "program": "dft", "energy_above_hull_meV_per_atom": 7, "band_gap_eV": 1.98, "band_gap_with_spin_orbit_eV": 1.18, "magnetic_order": "none"}, "run_times": {"this_property": ["HSE06 single point with band energies (10 atoms, 50 k-points, bands at 7 k-points): 25 s on 16 vCPUs (Intel Xeon).", "HSE06 single point (10 atoms, 16 k-points): 12 s on 16 vCPUs (Intel Xeon).", "HSE06+SOC single point (10 atoms, 16 k-points): 3.1 min on 16 vCPUs (Intel Xeon).", "Together these used 60 vCPU-minutes."]}}